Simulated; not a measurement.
{"series": "Pairs of Zn on a site of Al with a defect between the sites in α-Al2O3, at the charge +1", "what_changes": "the partner", "about": "These values are gathered from the members' own records, and the series may have further members that aren't given here. A pair of members is compared in the methods that have both. The methods disagree on it if two put it in opposite orders, each by more than any stated margin, and it's otherwise too close to tell if one is within that margin. Signs are counted likewise. A percentage is null where the mean size is within the margin. Agreement between methods doesn't show that they're right.", "quantities": [{"quantity": "the relaxation volume with the Fermi level tied to the conduction band's edge, in Å³", "methods_and_checks": ["Plane-wave PAW DFT, from supercells' stresses, with each method on its own lattice. Against measurements, and as a share of their mean size, HSE06 missed the volumes of 12 dopants in Si, Ge, GaAs and diamond by 20% on average, the pressure shifts of 16 levels in Si, Ge, GaAs and InP by 19%, and the traceless dipoles of 6 defects in Si and diamond by 26%, with every clear sign right. Most of those levels' shifts are largely the band's own. No other host was checked, and so no oxide or nitride."], "members": [{"member": "an interstitial Cu", "HSE06": 23.4, "DD-r²SCAN": 22.7, "r²SCAN": 23.2}, {"member": "an interstitial H", "HSE06": 17.0, "DD-r²SCAN": 16.7, "HSEsol": 16.1}], "agreement": {"margin": 0.7, "all methods": {"on_each_member's_sign": {"agree": 2, "disagree": 0}, "on_each_pair's_order": {"agree": 1, "disagree": 0}}, "DD-r²SCAN against HSE06": {"on_each_member's_sign": {"agree": 2, "disagree": 0}, "on_each_pair's_order": {"agree": 1, "disagree": 0}, "mean_difference": -0.5, "mean_absolute_difference_as_percent_of_the_mean_size": 2.5, "mean_absolute_difference_in_changes_between_members_as_percent_of_their_mean_size": 6.2}}}]}